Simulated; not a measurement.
{"series": "Adsorption of the compounds SiX4 on bare GaN(10-10)", "what_changes": "the ligands", "about": "These values are gathered from the members' own records, and the series may have further members that aren't given here. A pair of members is compared in the methods that have both. The methods disagree on it if two put it in opposite orders, each by more than any stated margin, and it's otherwise too close to tell if one is within that margin. Signs are counted likewise. A percentage is null where the mean size is within the margin. Agreement between methods doesn't show that they're right.", "quantities": [{"quantity": "adsorption energy, in eV", "methods_and_checks": ["Plane-wave PAW DFT, with one adsorbate in a periodic slab's cell. A learned potential proposed the poses, r²SCAN+rVV10 relaxed the best, and the other functionals took its lowest structure, which they relaxed again on metals and left as it was elsewhere, so another form may be lower in them. Each value is for the lowest structure found in which the adsorbate stays whole, counted from the clean slab and the free adsorbate, and is negative for binding. A member that reacted in every start, or in effect in its lowest structure, is missing. Reactions weren't searched for and no barrier was calculated, so a member with no remark on a lower product may be only metastable too. Members can also differ in their cell, as each one's coverage shows, and unlike surfaces in their slab's thickness and in how fully they're ended."], "members": [{"member": "SiH4", "note": "1.0 per nm²; H partly bonded to the surface's Ga at 1.94 Å; the search also met a lower product of a reaction, at -2.53 eV in r²SCAN+rVV10; its class is unchecked against measurements", "r²SCAN+rVV10": -0.5, "rev-vdW-DF2": -0.43, "RPBE-D3": -0.42, "HSE06-D3": -0.58, "ωB97M-V": -0.49}, {"member": "SiF4", "note": "1.0 per nm²; Si bonded to the surface's N at 1.73 Å, with 1 Si–F bond much stretched; its class is unchecked against measurements; its own record has a doubt", "r²SCAN+rVV10": -2.42, "rev-vdW-DF2": -2.02, "RPBE-D3": -1.84, "HSE06-D3": -2.45, "ωB97M-V": -2.52}, {"member": "SiCl4", "note": "1.0 per nm²; Cl partly bonded to the surface's Ga at 2.67 Å; the search also met a lower product of a reaction, at -3.01 eV in r²SCAN+rVV10; its class is unchecked against measurements", "r²SCAN+rVV10": -0.65, "rev-vdW-DF2": -0.53, "RPBE-D3": -0.57, "HSE06-D3": -0.81, "ωB97M-V": -0.71}, {"member": "SiMe4", "note": "1.0 per nm²; no bond to the surface; its class is unchecked against measurements", "r²SCAN+rVV10": -0.78, "rev-vdW-DF2": -0.61, "RPBE-D3": -0.63, "HSE06-D3": -0.92, "ωB97M-V": -0.83}, {"member": "Si(OEt)4", "note": "0.6 per nm²; Si bonded to the surface's N at 1.77 Å, with 1 Si–O bond much stretched; its class is unchecked against measurements; its own record has a doubt", "r²SCAN+rVV10": -3.61, "rev-vdW-DF2": -3.1, "RPBE-D3": -3.02, "HSE06-D3": -3.79, "ωB97M-V": -3.84}], "agreement": {"margin": 0.05, "all methods": {"on_each_member's_sign": {"agree": 5, "disagree": 0}, "on_each_pair's_order": {"agree": 10, "disagree": 0}}, "rev-vdW-DF2 against r²SCAN+rVV10": {"on_each_member's_sign": {"agree": 5, "disagree": 0}, "on_each_pair's_order": {"agree": 10, "disagree": 0}, "mean_difference": 0.254, "mean_absolute_difference_as_percent_of_the_mean_size": 16.0, "mean_absolute_difference_in_changes_between_members_as_percent_of_their_mean_size": 14.5}, "RPBE-D3 against r²SCAN+rVV10": {"on_each_member's_sign": {"agree": 5, "disagree": 0}, "on_each_pair's_order": {"agree": 10, "disagree": 0}, "mean_difference": 0.296, "mean_absolute_difference_as_percent_of_the_mean_size": 18.6, "mean_absolute_difference_in_changes_between_members_as_percent_of_their_mean_size": 19.0}, "HSE06-D3 against r²SCAN+rVV10": {"on_each_member's_sign": {"agree": 5, "disagree": 0}, "on_each_pair's_order": {"agree": 10, "disagree": 0}, "mean_difference": -0.118, "mean_absolute_difference_as_percent_of_the_mean_size": 7.4, "mean_absolute_difference_in_changes_between_members_as_percent_of_their_mean_size": 4.8}, "ωB97M-V against r²SCAN+rVV10": {"on_each_member's_sign": {"agree": 5, "disagree": 0}, "on_each_pair's_order": {"agree": 10, "disagree": 0}, "mean_difference": -0.086, "mean_absolute_difference_as_percent_of_the_mean_size": 5.7, "mean_absolute_difference_in_changes_between_members_as_percent_of_their_mean_size": 6.6}}}]}